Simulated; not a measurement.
{"title": "Diffusion of Ta through MoSi₂, as an interstitial", "series": ["Guests in MoSi₂, between the sites", "Ta in silicides, between the sites"], "method": "Plane-wave PAW DFT in our DFT code, in a neutral periodic cell of the ideal crystal, of fixed size, at 0 K, with no zero-point energy or spin–orbit coupling. The learned potential PET-OMat-S 1.0 proposed starting structures, and gives none of the values. r²SCAN relaxed them with quicker settings: a 2×2×2 k-mesh, a smearing of 0.2 eV, coarser grids, larger cores for a host's late metals, and plane waves that fade out around 390 eV. r²SCAN's energies are single points at those structures, on a 5×5×5 mesh (interpolated from a coarser one) with that cutoff at 450 eV and a search for lower electronic and magnetic states, and are extrapolated from a smearing of 0.1 eV to none. PBEsol, RPBE and optB86b-vdW gave single points on the coarse mesh, with spin only where r²SCAN has moments and with those structures stretched to each one's own lattice, and take r²SCAN's correction for the mesh. Tantalum has 13 valence electrons.", "search": "The potential found 11 forms and tried 68 paths between them. r²SCAN then made 13 relaxations, screened the saddles that could matter by single points, and made 8 climbing-image elastic bands, from bent starts. No saddle's vibrations were calculated. The search lets the guest push out a host atom that stays near, but adds no other defect to the ideal crystal. This is diffusion through the perfect lattice, while in a real film grain boundaries are often much faster.", "definitions": "The migration barrier is the highest saddle of the lowest path found on which the guest can travel without end, over the defect's lowest form. The highest saddle over the guest's own element is the solution energy plus the barrier. The guest comes from body-centred cubic Ta. A relaxation volume is by how much the defect would swell the crystal at a fixed shape (which the bulk modulus also assumes), and directions are on the conventional cell's three axes.", "known_errors": "Interstitials' barriers in compounds haven't been checked against measurements. In tests, a final mesh 1.6 times as dense moved 9 barriers by 0.01 eV on average (0.4% of their size, and 0.03 eV at most), and 21 vacancies' formation energies by 0.03 eV on average (1.4% of their size, and 0.13 eV at most). Cells of twice the size moved 14 barriers by 0.09 eV on average (3.0% of their size, and 0.39 eV at most), and 12 vacancies' formation energies by 0.07 eV on average (2.3% of their size, and 0.29 eV at most). VASP in our DFT code's place moved 7 barriers by 0.01 eV on average (0.3% of their size, and 0.02 eV at most), and 4 vacancies' formation energies by 0.01 eV on average (0.3% of their size, and 0.02 eV at most). The search can miss a lower path or form. Of 53 routes that a test searched again, twice as hard and with other potentials, 4 ended with a saddle or a resting form over 0.1 eV lower, and 2 with one that much higher, by up to 23% of the barrier. ", "host": {"name": "MoSi₂", "structure": "tetragonal MoSi₂ type", "space_group": "I4/mmm (139)", "r²SCAN lattice constants, Å": [3.202, 3.202, 7.819], "r²SCAN bulk modulus, GPa": 219, "supercell": "192 sites, at least 15.01 Å from their images", "formation energy, eV per atom": {"r²SCAN": -0.47, "PBEsol": -0.6, "RPBE": -0.46, "optB86b-vdW": -0.46}, "r²SCAN mean Bader charges, e": {"Mo": 0.15, "Si": -0.08}, "r²SCAN chemical potentials, in eV from the pure elements'": {"Mo-rich": {"Mo": 0.0, "Si": -0.71}, "Si-rich": {"Mo": -1.41, "Si": 0.0}}}, "values": {"migration barrier, eV": {"r²SCAN": 1.59, "PBEsol": 1.51, "RPBE": 1.59, "optB86b-vdW": 1.55}, "solution energy, eV": {"r²SCAN": 7.45, "PBEsol": 7.44, "RPBE": 7.0, "optB86b-vdW": 7.01}, "highest saddle over the guest's own element, eV": {"r²SCAN": 9.04, "PBEsol": 8.95, "RPBE": 8.59, "optB86b-vdW": 8.56}, "directions": "That barrier is for travel within the (0 0 1) plane or any equivalent.", "migration barrier in all three dimensions (an upper bound), eV": {"r²SCAN": 3.67, "PBEsol": 3.42, "RPBE": 3.31, "optB86b-vdW": 3.29}, "with the guest never resting on a host atom's site": {"lowest such form over the lowest of all, eV": {"r²SCAN": 0.3, "PBEsol": 0.28, "RPBE": 0.31, "optB86b-vdW": 0.29}, "migration barrier from that form, eV": {"r²SCAN": 1.29, "PBEsol": 1.35, "RPBE": 1.29, "optB86b-vdW": 1.3}}, "agreement": "r²SCAN, PBEsol, RPBE and optB86b-vdW put the migration barrier from 1.51 to 1.59 eV, a spread of 5% of r²SCAN's value."}, "rates": {"about": "Each is log₁₀ of a rate in s⁻¹, as ν exp(−E/kT) with that functional's energy. ν is 2.7 THz, the frequency in a sine-shaped well of the limiting hop's r²SCAN height, length and mass. That leaves out the entropy and the number of equivalent hops, which can add two or more decades, and an error of 0.1 eV is 0.75 decades at 400 °C.", "one interstitial's passages over the highest saddle": {"100 °C": {"r²SCAN": -9.0, "PBEsol": -8.0, "RPBE": -9.0, "optB86b-vdW": -8.6}, "400 °C": {"r²SCAN": 0.5, "PBEsol": 1.1, "RPBE": 0.5, "optB86b-vdW": 0.8}, "800 °C": {"r²SCAN": 5.0, "PBEsol": 5.3, "RPBE": 5.0, "optB86b-vdW": 5.1}}}, "the lowest form, in r²SCAN": {"form": "The guest is on a site of Mo, 0.05 Å from its centre. Empty or shared site: Si (2.6 Å from the guest). An atom of Si (2.5 Å from the guest) lies off the sites, 2.18 Å from an atom of Si. An atom of Mo (3.3 Å from the guest) lies off the sites, 2.36 Å from an atom of Si.", "guest's nearest atoms' distances, Å": {"Si": [2.5, 2.63, 2.64, 2.65, 2.65, 2.66, 2.66, 2.66, 2.68, 2.78], "Mo": [3.22]}, "guest's moment, μB": 0.0, "relaxation volume, Å³": 30.3, "atoms around the guest (x y z from it, Å)": "Si 1.62 0.21 -1.89; Si -1.67 1.62 -1.21; Si 1.62 1.63 1.31; Si -1.64 -1.67 -1.22; Si -1.60 -1.63 1.34; Si 1.62 -1.62 1.35; Si -1.62 1.60 1.37; Si 0.00 0.00 2.66; Si -0.43 -0.02 -2.64; Si 1.60 -1.94 -1.20; Mo -3.22 -0.03 0.05; Mo 1.61 2.50 -1.32; Mo -0.01 -3.25 0.06; Mo 3.26 -0.01 0.01; Mo -0.19 3.29 0.18"}, "the highest saddle, in r²SCAN": {"on a hop in which": "the guest moves 1.99 Å, an atom of Si moves 1.71 Å and an atom of Si moves 1.71 Å", "guest's nearest atoms' distances, Å": {"Si": [2.29, 2.29, 2.65, 2.65, 2.72, 2.72], "Mo": [2.51, 2.51]}, "guest's moment, μB": 0.0, "relaxation volume, Å³": 32.3, "atoms around the guest (x y z from it, Å)": "Si 0.98 2.04 -0.31; Si -0.98 -2.04 0.31; Mo -0.95 -0.94 -2.12; Mo 0.95 0.94 2.12; Si -2.45 0.72 -0.70; Si 2.45 -0.72 0.70; Si -1.00 2.41 0.76; Si 1.00 -2.41 -0.77; Mo -2.42 0.77 1.97; Mo 2.42 -0.77 -1.97; Mo -0.80 2.42 -1.97; Mo 0.80 -2.42 1.97; Si -0.79 -0.78 3.16; Si 0.79 0.78 -3.16"}, "path": {"about": "Energies here are r²SCAN's with the quicker settings, over form A, which is the lowest with the final ones. These hops can be repeated without end, and each round advances the guest by 1.6 Å along [0 1 0] on average.", "forms": {"A": {"energy, eV": 0.0, "form": "The guest is on a site of Mo, 0.05 Å from its centre. Empty or shared site: Si (2.6 Å from the guest). An atom of Si (2.5 Å from the guest) lies off the sites, 2.18 Å from an atom of Si. An atom of Mo (3.3 Å from the guest) lies off the sites, 2.36 Å from an atom of Si."}, "B": {"energy, eV": 0.27, "form": "The guest lies off the sites, 0.79 Å from the nearest. Empty or shared site: Si (0.8 Å from the guest). An atom of Si (2.4 Å from the guest) lies off the sites, 2.18 Å from an atom of Si."}}, "hops": [{"from": "B", "to": "B", "in which": "the guest moves 1.99 Å, an atom of Si moves 1.71 Å and an atom of Si moves 1.71 Å", "top, eV": 1.59}]}, "run_times": ["r²SCAN relaxation of the perfect supercell, in our DFT code (192 atoms): 129 s on 16 vCPUs (AMD EPYC).", "r²SCAN single points at the full cutoff, on the fine mesh with a search for lower electronic states, and on the coarse mesh, in our DFT code, 8 runs (192 to 193 atoms): 709 to 2,503 s each on 32 vCPUs (AMD EPYC, Intel Xeon).", "single points in PBEsol, RPBE, optB86b-vdW, in our DFT code, 2 runs (192 to 193 atoms): 216 to 4,039 s each on 8 vCPUs (AMD EPYC, Intel Xeon).", "relaxations of a reference crystal or molecule in each functional, in our DFT code, 8 runs (1 to 8 atoms): 5 to 59 s each on 8 vCPUs (AMD EPYC).", "a search for forms and paths with the learned potential PET-OMat-S 1.0, which only proposes structures (193 atoms): 1,587 s on 8 vCPUs (AMD EPYC).", "a stretch of the search for the lowest path, which is many r²SCAN relaxations and elastic bands, in our DFT code, 6 runs (193 atoms): 1,850 to 4,576 s each on 16 vCPUs (AMD EPYC)."]}